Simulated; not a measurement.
{"formula": "Y2Sc2Si2N", "space_group": "I4/mmm", "property": "magnetic ground state among collinear orders", "method": {"name": "r²SCAN", "program": "dft", "known_error": "On metals with no moment on V to Ni or in an f shell in our tests, it told rightly whether a magnet has a net moment or is an antiferromagnet in 4 of 7, gave moments to 7 of 18 that have no magnetic order, and made weak magnets' moments several times too large."}, "notes": ["The moments are spins alone, and a site's is that within a sphere whose radius is about 0.4 of its atom's shortest bond.", "The polarisation is averaged over about 0.1 eV."], "caution": "Some of these results are doubtful; see the notes after them.", "structure": {"cell": {"a": 4.279, "c": 15.11}, "sites": [["Y", "4e", 0, 0, 0.1678], ["Sc", "4c", 0, 0.5, 0], ["Si", "4e", 0, 0, 0.3677], ["N", "2a", 0, 0, 0]], "relaxed_in": "r²SCAN", "starting_structure": "a guess, made by putting other elements into another crystal's structure, and relaxing or resizing it with learned potentials"}, "values": {"magnetic_order": "ferromagnetic", "kind_of_order_is_decided_in_this_method": false, "net_moment_μB_per_formula_unit": 0.87, "magnetisation_T": 0.073, "site_moments_μB": {"Y": 0.09, "Sc": 0.06}, "spin_polarisation_at_fermi_level_percent": 62, "list_of_orders": [{"order": "parallel spins", "energy_meV_per_magnetic_atom": 0}, {"order": "no moments", "energy_meV_per_magnetic_atom": 3.2}]}, "ground_state": {"method": "r²SCAN", "program": "dft", "energy_above_hull_meV_per_atom": 0}, "notes_on_the_results": {"notes": ["By their coarse meshes of k-points, the list's energies can be several meV off.", "The magnetic order is undecided, since the lowest states are too close to rank with confidence. One of them has no moments, and the values are for another. The pairs that N bridges at over 140° are Sc–N–Sc at 4.28 Å (180°); and Y–N–Y at 5.07 Å (180°). DFT often gives a metal weak moments that the real one lacks, so this one's may not be real.", "This is the lowest state found from seven collinear starts. The list's distances and energies, per Y or Sc atom, are from rougher runs with fewer k-points, on the structure relaxed from parallel spins. With the two compared states relaxed and with the full k-points, the best other state lies 2.6 meV per Y or Sc atom higher."]}}